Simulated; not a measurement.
{"property": "segregation of a dopant, solute or vacancy to a planar fault", "host": "Si", "host_structure": "diamond-cubic", "fault": "coherent twin boundary on (1 1 1)", "guest": "Tl on a site of Si, at a charge of −1", "series": ["Guests on sites of Si at the coherent twin boundary on (1 1 1) in diamond-cubic Si"], "definition": "A segregation energy is that of the cell with the guest at a site, less that with it at the reference, 8.2 Å from the fault's middle. A negative one means that the fault binds the guest. The cell has a uniform background of opposite charge, and no free carriers. The record is for this charge alone, which needn't be the stable one.", "method": "r²SCAN in VASP 6.6.1, with plane waves and PAW, in a fixed periodic cell of 288 sites, in which the faults lie 19 Å apart and the guest 13.3 Å from its images. The learned potential PET-MAD, which knows no charge, relaxed 24 starts, with the guest or its neighbours pushed off each site. r²SCAN relaxed every atom, from each ideal site, shaken and without symmetry. It took the PAW files Si and Tl_d, and our own optimiser moved the atoms. Any Bader charges are critic2's, on VASP's grid, and any moments are within the PAW spheres. The plane waves had a cutoff of 350 eV, with Gaussian smearing of 0.01 eV, and energies are taken to zero width. The k-mesh was 2×2×1, shifted off Γ. Each final structure was run with and without spin, unless it had closed shells and a gap of over 0.4 eV, and the lower state kept. HSE06 and PBEsol repeated the main sites as single points on r²SCAN's structures, at 350 and 350 eV. The structures were scaled by 0.999 for PBEsol, which brings the pure host to that functional's own volume. HSE06 began from r²SCAN's spin, at the one k-point (¼, ¼, ¼) and with a coarser grid for the orbitals, and its energies add r²SCAN's change from those to its own mesh and grid. There is no spin–orbit coupling, and no vibration or temperature. Neighbours are listed out to 2.87 Å, or to 1.22 times the nearest one's distance if that is more. The clean fault's and the perfect crystal's values are from smaller cells, with their own meshes and cutoffs. VASP's warning BRMIX is harmless where it comes from starting a charged cell with neutral atoms' densities.", "known_errors": "No segregation energy has been checked against a measurement. Wider or longer cells moved ten guests' energies by 0.003 eV (3%) on average, and at most by 0.019. A search with about three times the starts, and harder shakes, changed one of 32 cases drawn at random by over 0.01 eV: an interstitial H, by 0.08. None of those guests had a lone pair. Any checks and tests that are quoted were made in another program, our DFT code, on like cells. On 33 cases in semiconductors, the two programs' segregation energies differed on average by 0.005 eV (2%) in r²SCAN and 0.004 (2%) in HSE06, and at most by 0.04 of 1.5 eV.", "segregation_energy_on_the_site_nearest_the_fault's_middle_eV": {"r2SCAN": -0.089, "HSE06": -0.084, "PBEsol": -0.083}, "agreement": "The methods agree on the sign. They span 0.006, or 7% of their mean size.", "sites": [{"height_ang": -1.19, "segregation_energy_eV": {"r2SCAN": -0.089, "HSE06": -0.084, "PBEsol": -0.083}, "r2SCAN": {"without_the_guest": {"stacking": "hexagonal", "neighbours_ang": "3 Si at 2.356, 1 Si at 2.374"}, "neighbours_ang": "3 Si at 2.529, 1 Si at 2.544", "move_off_the_site_ang": 0.01, "bader_charge_e": -0.3, "gap_on_a_mesh_that_misses_the_band_edges_eV": 0.6}}, {"height_ang": -1.97, "segregation_energy_eV": {"r2SCAN": -0.029, "HSE06": -0.024, "PBEsol": -0.025}, "r2SCAN": {"without_the_guest": {"stacking": "cubic", "neighbours_ang": "4 Si at 2.356"}, "neighbours_ang": "1 Si at 2.525, 3 Si at 2.535", "move_off_the_site_ang": 0.02, "bader_charge_e": -0.3, "gap_on_a_mesh_that_misses_the_band_edges_eV": 0.59}}, {"height_ang": -4.33, "segregation_energy_eV": {"r2SCAN": 0.004}, "r2SCAN": {"without_the_guest": {"stacking": "cubic", "neighbours_ang": "4 Si at 2.355"}, "neighbours_ang": "3 Si at 2.523, 1 Si at 2.529", "move_off_the_site_ang": 0.02, "bader_charge_e": -0.3, "gap_on_a_mesh_that_misses_the_band_edges_eV": 0.64}}, {"height_ang": -5.11, "segregation_energy_eV": {"r2SCAN": 0.005}, "r2SCAN": {"without_the_guest": {"stacking": "cubic", "neighbours_ang": "4 Si at 2.355"}, "neighbours_ang": "4 Si at 2.525", "move_off_the_site_ang": 0.01, "bader_charge_e": -0.3, "gap_on_a_mesh_that_misses_the_band_edges_eV": 0.63}}, {"height_ang": -7.47, "segregation_energy_eV": {"r2SCAN": -0.001}, "r2SCAN": {"without_the_guest": {"stacking": "cubic", "neighbours_ang": "4 Si at 2.355"}, "neighbours_ang": "3 Si at 2.525, 1 Si at 2.531", "move_off_the_site_ang": 0.0, "bader_charge_e": -0.3, "gap_on_a_mesh_that_misses_the_band_edges_eV": 0.65}}, {"height_ang": 8.25, "role": "the reference", "stands_at_eV": 0.0, "r2SCAN": {"without_the_guest": {"stacking": "cubic", "neighbours_ang": "4 Si at 2.355"}, "neighbours_ang": "3 Si at 2.525, 1 Si at 2.530", "move_off_the_site_ang": 0.0, "bader_charge_e": -0.3, "gap_on_a_mesh_that_misses_the_band_edges_eV": 0.64}}], "clean_fault_r2SCAN": {"energy_mJ_per_m2": 19.0, "expansion_along_the_normal_ang": 0.017, "volume_for_each_site_ang3": 20.14}, "perfect_crystal_r2SCAN": {"space_group": "Fd-3m (227)", "unstrained_cell_to_which_the_indices_refer": {"a_ang": 5.44, "b_ang": 5.44, "c_ang": 5.44, "alpha": 90.0, "beta": 90.0, "gamma": 90.0}, "bulk_modulus_at_fixed_shape_and_sites_GPa": 98, "unstrained_gap_on_its_own_denser_mesh_eV": 0.78}, "structures_r2SCAN": {"about": "The atoms are those nearest the guest, in Å from it, with z along the fault's normal.", "cell_ang": [[11.54, -6.663, 0.0], [0.0, 13.325, 0.0], [0.0, 0.0, 37.723]], "at_a_height_of_-1.19_ang": ["Tl 0.000 0.000 0.000", "Si 2.062 1.191 -0.852", "Si 0.000 -2.381 -0.852", "Si -2.061 1.191 -0.852", "Si 0.001 0.000 2.544", "Si -1.927 -3.378 -0.024", "Si 1.929 -3.378 -0.024", "Si -3.889 0.020 -0.024", "Si 1.962 3.359 -0.024", "Si 3.890 0.020 -0.024", "Si -1.961 3.359 -0.024", "Si 0.001 -2.257 -3.176", "Si -1.954 1.130 -3.176", "Si 1.956 1.130 -3.176", "Si 0.001 -2.232 3.195", "Si -1.933 1.116 3.194", "Si 1.933 1.117 3.195"], "at_the_reference": ["Tl 0.000 0.000 0.000", "Si 2.061 1.190 -0.844", "Si 0.000 -2.380 -0.844", "Si -2.061 1.190 -0.844", "Si 0.000 0.001 2.530", "Si -1.929 -3.374 -0.015", "Si 1.958 3.358 -0.015", "Si 3.887 0.016 -0.015", "Si -1.933 -1.116 3.183", "Si 1.930 -3.373 -0.015", "Si -3.887 0.016 -0.015", "Si -1.956 3.358 -0.015", "Si 1.934 -1.116 3.183", "Si 0.000 2.233 3.182", "Si 1.957 1.130 -3.169", "Si 0.000 -2.259 -3.169", "Si -1.956 1.130 -3.169"]}, "run_times": ["r²SCAN relaxation of the perfect crystal, in VASP (2 atoms): 40 s on 16 vCPUs (AMD EPYC).", "r²SCAN relaxation of a fault, with single points of it and of the perfect crystal, in VASP (24 atoms): 175 s on 32 vCPUs (Intel Xeon).", "a search of a guest's sites and forms on the learned potential PET-MAD (288 atoms): 122 s on 16 vCPUs (AMD EPYC).", "r²SCAN runs of the wide cell without a guest, in VASP, 2 runs (288 atoms): 995 to 2,987 s each on 32 vCPUs (AMD EPYC).", "r²SCAN relaxation and single point of a guest at one site, in VASP, 6 runs (288 atoms): 2,801 to 3,749 s each on 32 vCPUs (AMD EPYC).", "HSE06 single points on r²SCAN's structures, in VASP, 3 runs (288 atoms): 3,428 to 4,540 s each on 32 vCPUs (AMD EPYC).", "PBEsol search for the perfect crystal's volume, in VASP (2 atoms): 10 s on 16 vCPUs (Intel Xeon).", "PBEsol single points on r²SCAN's structures, in VASP, 3 runs (288 atoms): 1,828 to 2,708 s each on 32 vCPUs (AMD EPYC, Intel Xeon)."]}